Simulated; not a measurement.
{"series": "The size of Pt on a site of Ga in crystals with a gap, at the charge 0", "what_changes": "the host", "about": "These values are gathered from the members' own records, and the series may have further members that aren't given here. A pair of members is compared in the methods that have both. The methods disagree on it if two put it in opposite orders, each by more than any stated margin, and it's otherwise too close to tell if one is within that margin. Signs are counted likewise. A percentage is null where the mean size is within the margin. Agreement between methods doesn't show that they're right.", "quantities": [{"quantity": "the relaxation volume, in Å³", "methods_and_checks": ["Plane-wave PAW DFT, from supercells' stresses, with each method on its own lattice. Against measurements, and as a share of their mean size, HSE06 missed the volumes of 12 dopants in Si, Ge, GaAs and diamond by 20% on average, the pressure shifts of 16 levels in Si, Ge, GaAs and InP by 19%, and the traceless dipoles of 6 defects in Si and diamond by 26%, with every clear sign right. Most of those levels' shifts are largely the band's own. No other host was checked, and so no oxide or nitride."], "members": [{"member": "In0.5Ga0.5As ordered in (001) planes", "HSE06": -3.3, "DD-r²SCAN": -2.6, "r²SCAN": -2.4}, {"member": "crystalline InGaZnO4 with Ga and Zn ordered", "HSE06": 6.1, "DD-r²SCAN": 6.0, "r²SCAN": 6.2}, {"member": "wurtzite GaN", "HSE06": 6.0, "DD-r²SCAN": 6.1, "r²SCAN": 6.2}, {"member": "zinc-blende GaAs", "HSE06": -0.3, "DD-r²SCAN": 0.1, "r²SCAN": 0.2}, {"member": "zinc-blende GaP", "HSE06": -1.5, "DD-r²SCAN": -1.2, "r²SCAN": -1.3}, {"member": "β-Ga2O3", "HSE06": 6.0, "DD-r²SCAN": 6.2, "r²SCAN": 6.4}], "agreement": {"margin": 0.7, "all methods": {"on_each_member's_sign": {"agree": 5, "disagree": 0, "too_close_to_tell": 1}, "on_each_pair's_order": {"agree": 12, "disagree": 0, "too_close_to_tell": 3}}, "DD-r²SCAN against HSE06": {"on_each_member's_sign": {"agree": 5, "disagree": 0, "too_close_to_tell": 1}, "on_each_pair's_order": {"agree": 12, "disagree": 0, "too_close_to_tell": 3}, "mean_difference": 0.267, "mean_absolute_difference_as_percent_of_the_mean_size": 7.8, "mean_absolute_difference_in_changes_between_members_as_percent_of_their_mean_size": 6.6}, "r²SCAN against HSE06": {"on_each_member's_sign": {"agree": 5, "disagree": 0, "too_close_to_tell": 1}, "on_each_pair's_order": {"agree": 12, "disagree": 0, "too_close_to_tell": 3}, "mean_difference": 0.383, "mean_absolute_difference_as_percent_of_the_mean_size": 9.9, "mean_absolute_difference_in_changes_between_members_as_percent_of_their_mean_size": 6.7}}}]}